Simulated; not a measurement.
{"property": "energy of a planar fault", "host": "ZnS", "host_structure": "zinc-blende", "fault": "antiphase boundary on (1 1 2)", "series": ["The antiphase boundary on (1 1 2) in zinc-blende crystals", "Planar faults in zinc-blende ZnS"], "definition": "The energy is the excess over the perfect crystal, for each unit of the fault's area. The two elements change places across the boundary, so that as built like atoms bond, as many of each. The cell's two boundaries aren't equivalent, and the energy is their mean. As it relaxed, its two sides moved 0.4 Å sideways from the ideal structure's.", "method": "r²SCAN, with plane waves and PAW, in a periodic cell of 108 atoms with no vacuum, and two boundaries in its 60 Å. The learned potential PET-MAD relaxed 4 shaken starts. None of those settled as this fault. r²SCAN relaxed the ideal structure and a shake of the best, with the atoms and the cell's third vector free. No atom was added or removed. The plane waves faded out smoothly about a cutoff of 360 eV, with Gaussian smearing of 0.01 eV, and energies are taken to zero width. It was relaxed on 7×3×1 k-points, and its energy is on 12×5×1. The DFT code's search for lower electronic states ran on each final structure, and included magnetic ones. HSE06, PBEsol and LDA repeated it as single points on r²SCAN's structures, at 300, 300 and 300 eV. The structures were scaled by 0.994 for PBEsol and 0.983 for LDA, which brings the pure host to that functional's own volume. HSE06 took the coarser mesh, and its energies add r²SCAN's change from that to the finer one. There is no spin–orbit coupling, and no vibration or temperature. Neighbours are listed out to 2.85 Å, or to 1.22 times the nearest one's distance if that is more.", "known_errors": "Boundaries of this sort haven't been checked against measurements. Cells half as long again moved 14 faults' energies by 1.2 mJ/m² (0.5%) on average, and at most by 9 (2.5%). A search with about three times the starts changed none of 19 boundaries drawn at random.", "doubts": ["Some of these results are doubtful; see the notes after them."], "fault_energy_mJ_per_m2": {"r2SCAN": 2569, "HSE06": 2680, "PBEsol": 2395, "LDA": 2498}, "agreement": "The methods agree on the sign. They span 285, or 11% of their mean size.", "at_the_fault_r2SCAN": {"energy_for_each_cell_of_the_plane_meV": 5706.8, "area_of_that_cell_ang2": 35.59, "on_the_coarser_mesh_mJ_per_m2": 2558, "expansion_along_the_normal_ang": 0.237, "nearest_inequivalent_atoms": [{"element": "S", "height_ang": -2.82, "neighbours_ang": "1 Zn at 2.302, 1 Zn at 2.329, 2 Zn at 2.338", "bader_charge_e": -0.95, "moment_muB": 0.09}, {"element": "Zn", "height_ang": -2.72, "neighbours_ang": "1 S at 2.302, 2 S at 2.333, 1 S at 2.476", "bader_charge_e": 0.97, "moment_muB": 0.01}, {"element": "S", "height_ang": -1.9, "neighbours_ang": "1 Zn at 2.308, 2 Zn at 2.313, 1 S at 2.803", "bader_charge_e": -0.75, "moment_muB": -0.38}, {"element": "Zn", "height_ang": -1.87, "neighbours_ang": "1 S at 2.308, 2 S at 2.313, 1 S at 2.351", "bader_charge_e": 0.97, "moment_muB": 0.03}, {"element": "S", "height_ang": -1.72, "neighbours_ang": "1 Zn at 2.314, 2 Zn at 2.327, 1 Zn at 2.354", "bader_charge_e": -0.95, "moment_muB": 0.11}, {"element": "Zn", "height_ang": -1.69, "neighbours_ang": "2 S at 2.338, 1 S at 2.354, 1 Zn at 2.449", "bader_charge_e": 0.66, "moment_muB": 0.18}, {"element": "S", "height_ang": -0.85, "neighbours_ang": "2 Zn at 2.313, 1 Zn at 2.327, 1 S at 2.803", "bader_charge_e": -0.74, "moment_muB": 0.41}, {"element": "Zn", "height_ang": -0.75, "neighbours_ang": "1 S at 2.327, 1 S at 2.359, 2 Zn at 2.627", "bader_charge_e": 0.48, "moment_muB": 0.03}, {"element": "Zn", "height_ang": -0.53, "neighbours_ang": "2 S at 2.327, 1 Zn at 2.449, 1 S at 2.463", "bader_charge_e": 0.62, "moment_muB": 0.19}, {"element": "S", "height_ang": -0.41, "neighbours_ang": "2 S at 2.117, 1 Zn at 2.463, 1 Zn at 2.476", "bader_charge_e": -0.34, "moment_muB": -0.04}]}, "starts_on_the_coarser_mesh_r2SCAN": [{"start": "the ideal structure", "atoms": 108, "energy_mJ_per_m2": 2678, "sideways_move_from_the_ideal_ang": 0.43, "ended": "as the one given"}, {"start": "a shake of the best", "atoms": 108, "energy_mJ_per_m2": 2637, "sideways_move_from_the_ideal_ang": 0.67}], "perfect_crystal_r2SCAN": {"space_group": "F-43m (216)", "unstrained_cell_to_which_the_indices_refer": {"a_ang": 5.39, "b_ang": 5.39, "c_ang": 5.39, "alpha": 90.0, "beta": 90.0, "gamma": 90.0}, "bulk_modulus_at_fixed_shape_and_sites_GPa": 79, "unstrained_gap_eV": 2.71, "atoms": [{"element": "Zn", "neighbours_ang": "4 S at 2.334", "bader_charge_e": 0.97}, {"element": "S", "neighbours_ang": "4 Zn at 2.334", "bader_charge_e": -0.97}]}, "structure_r2SCAN": {"space_group": "P2_1/m (11)", "cell_ang": [[3.812, 0.0, 0.0], [0.0, 9.336, 0.0], [0.0, 0.173, 59.889]], "atoms_ang": ["Zn 1.906 5.936 0.397", "S 1.906 3.603 0.419", "Zn 0.000 2.826 1.516", "S 0.000 0.492 1.506", "Zn 1.906 -0.288 2.594", "S 1.906 6.714 2.603", "Zn 0.000 5.934 3.693", "S 0.000 3.601 3.729", "Zn 1.906 2.825 4.830", "S 1.906 0.491 4.800", "Zn 0.000 -0.288 5.886", "S 0.000 6.713 5.897", "Zn 1.906 5.931 6.984", "S 1.906 3.598 7.049", "Zn 0.000 2.822 8.156", "S 0.000 0.492 8.088", "Zn 1.906 -0.296 9.167", "S 1.906 6.708 9.183", "Zn 0.000 5.940 10.279", "S 0.000 3.601 10.393", "Zn 1.906 2.781 11.460", "S 1.906 0.482 11.362", "Zn 0.000 -0.262 12.495", "S 0.000 6.721 12.457", "Zn 1.906 6.128 13.653", "S 1.906 3.668 13.771", "S 0.000 3.245 14.591", "Zn 0.000 0.785 14.709", "S 1.906 0.192 15.905", "Zn 1.906 7.174 15.867", "S 0.000 6.431 17.000", "Zn 0.000 4.131 16.902", "S 1.906 3.311 17.969", "Zn 1.906 0.972 18.083", "S 0.000 0.205 19.178", "Zn 0.000 7.209 19.195", "S 1.906 6.420 20.274", "Zn 1.906 4.090 20.205", "S 0.000 3.315 21.313", "Zn 0.000 0.981 21.378", "S 1.906 0.199 22.465", "Zn 1.906 7.200 22.476", "S 0.000 6.421 23.562", "Zn 0.000 4.088 23.532", "S 1.906 3.312 24.633", "Zn 1.906 0.978 24.669", "S 0.000 0.198 25.758", "Zn 0.000 7.200 25.767", "S 1.906 6.420 26.856", "Zn 1.906 4.087 26.846", "S 0.000 3.309 27.943", "Zn 0.000 0.976 27.965", "S 1.906 0.196 29.056", "Zn 1.906 7.199 29.063", "S 0.000 6.419 30.153", "Zn 0.000 4.085 30.153", "S 1.906 3.307 31.247", "Zn 1.906 0.974 31.263", "S 0.000 0.195 32.356", "Zn 0.000 7.197 32.361", "S 1.906 6.418 33.452", "Zn 1.906 4.084 33.456", "S 0.000 3.306 34.549", "Zn 0.000 0.972 34.564", "S 1.906 0.193 35.657", "Zn 1.906 7.196 35.659", "S 0.000 6.416 36.750", "Zn 0.000 4.082 36.758", "S 1.906 3.303 37.848", "Zn 1.906 0.968 37.868", "S 0.000 0.194 38.962", "Zn 0.000 7.199 38.957", "S 1.906 6.415 40.043", "Zn 1.906 4.084 40.053", "S 0.000 3.306 41.141", "Zn 0.000 0.975 41.186", "S 1.906 0.172 42.221", "Zn 1.906 7.201 42.259", "S 0.000 6.377 43.279", "Zn 0.000 4.052 43.378", "Zn 1.906 3.033 44.873", "S 1.906 0.708 44.972", "Zn 0.000 -0.115 45.992", "S 0.000 6.914 46.030", "Zn 1.906 6.110 47.065", "S 1.906 3.780 47.110", "Zn 0.000 3.002 48.198", "S 0.000 0.671 48.208", "Zn 1.906 -0.113 49.294", "S 1.906 6.891 49.289", "Zn 0.000 6.117 50.383", "S 0.000 3.783 50.403", "Zn 1.906 3.003 51.493", "S 1.906 0.669 51.501", "Zn 0.000 -0.110 52.592", "S 0.000 6.892 52.594", "Zn 1.906 6.114 53.687", "S 1.906 3.780 53.702", "Zn 0.000 3.002 54.795", "S 0.000 0.668 54.799", "Zn 1.906 -0.112 55.890", "S 1.906 6.891 55.895", "Zn 0.000 6.112 56.987", "S 0.000 3.778 57.004", "Zn 1.906 3.000 58.098", "S 1.906 0.666 58.097", "Zn 0.000 -0.113 59.188", "S 0.000 6.889 59.195"]}, "notes_on_the_results": {"doubts": ["In HSE06 the DFT code warned of excitonic_instability. That is a numerical caution on a cell with little or no gap, and not a finding.", "The two unlike boundaries charge each other, so that in r²SCAN an electron's potential energy changes by about 1.0 eV from one to the other. So the energy depends on their spacing, and no band edges are given, as the cell's aren't a lone boundary's."]}, "run_times": ["r²SCAN relaxation of the perfect crystal, in the DFT code (2 atoms): 7 s on 8 vCPUs (AMD EPYC).", "a search of a boundary's structures on the learned potential PET-MAD (108 atoms): 109 s on 16 vCPUs (AMD EPYC).", "r²SCAN relaxation of a fault, with single points of it and of the perfect crystal, in the DFT code (108 atoms): 445 s on one H100.", "HSE06 single points on r²SCAN's structures, in the DFT code (108 atoms): 103 s on one H100.", "PBEsol search for the perfect crystal's volume, in the DFT code (2 atoms): 4 s on 8 vCPUs (AMD EPYC).", "PBEsol single points on r²SCAN's structures, in the DFT code, 2 runs (108 atoms): 222 to 3,150 s each on 16 vCPUs (Intel Xeon).", "LDA search for the perfect crystal's volume, in the DFT code (2 atoms): 4 s on 8 vCPUs (AMD EPYC).", "LDA single points on r²SCAN's structures, in the DFT code, 2 runs (108 atoms): 225 to 3,653 s each on 16 vCPUs (Intel Xeon)."]}